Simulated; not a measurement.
{"property": "segregation of a dopant, solute or vacancy to a planar fault", "host": "Ir", "host_structure": "fcc", "fault": "top of the slip by 1/6[1 1 -2] on (1 1 1)", "guest": "Fe on a site of Ir", "series": ["Guests on sites of Ir at the top of the slip by 1/6[1 1 -2] on (1 1 1) in fcc Ir"], "definition": "A segregation energy is that of the cell with the guest at a site, less that with it at the reference, 10.0 Å from the fault's middle. A negative one means that the fault binds the guest. The crystal has slipped by 0.58 of the vector, where its energy is highest, so a negative one lowers the barrier to slip.", "method": "r²SCAN, with plane waves and PAW, in a fixed periodic cell of 120 sites, in which the faults lie 22 Å apart and the guest 9.4 Å from its images. The learned potential PET-MAD, which knows no charge, relaxed 15 starts, with the guest or its neighbours pushed off each site. r²SCAN relaxed every atom, from each ideal site, keeping each start's symmetry, with each atomic plane's centre held sideways. The plane waves faded out smoothly about a cutoff of 570 eV, with Gaussian smearing of 0.2 eV, and energies are taken to zero width. It was relaxed on 4×4×1 k-points, and its energy is on 7×7×2. The DFT code's search for lower electronic states ran on each final structure, on the coarser mesh, and included magnetic ones. PBEsol and RPBE repeated the main sites as single points on r²SCAN's structures, at 390 and 390 eV. The structures were scaled by 0.996 for PBEsol and 1.011 for RPBE, which brings the pure host to that functional's own volume. There is no spin–orbit coupling, and no vibration or temperature. Neighbours are listed out to 3.32 Å, or to 1.22 times the nearest one's distance if that is more.", "known_errors": "These segregation energies haven't been checked against measurements. Wider or longer cells, or denser k-meshes, moved the energies of ten substitutional solutes in nonmagnetic elemental metals by 0.005 eV (5%) on average, and at most by 0.02. Larger cells weren't tried in compounds. A search with three times the starts and no symmetry changed one of 13 cases drawn at random, none of them an interstitial, by over 0.01 eV. That was Ni in TiN, by 0.06, which can leave its site in several directions. A metal's expansion is an estimate, corrected by the finer mesh's stress and a guessed stiffness, and can differ by 0.05 Å from its relaxed structure's.", "segregation_energy_on_the_site_nearest_the_fault's_middle_eV": {"r2SCAN": -0.09, "PBEsol": -0.059, "RPBE": -0.074}, "agreement": "The methods agree on the sign. They span 0.031, or 42% of their mean size.", "sites": [{"height_ang": -1.16, "segregation_energy_eV": {"r2SCAN": -0.09, "PBEsol": -0.059, "RPBE": -0.074}, "r2SCAN": {"without_the_guest": {"neighbours_ang": "2 Ir at 2.695, 3 Ir at 2.707, 6 Ir at 2.719, 1 Ir at 3.220", "bader_charge_e": -0.02}, "neighbours_ang": "2 Ir at 2.647, 2 Ir at 2.684, 4 Ir at 2.711, 2 Ir at 2.724, 1 Ir at 2.756, 1 Ir at 3.174", "move_off_the_site_ang": 0.05, "bader_charge_e": 0.87, "moment_muB": 3.16, "segregation_on_the_coarser_mesh_eV": -0.073}}, {"height_ang": -3.37, "segregation_energy_eV": {"r2SCAN": -0.083, "PBEsol": -0.052, "RPBE": -0.056}, "r2SCAN": {"without_the_guest": {"neighbours_ang": "3 Ir at 2.707, 9 Ir at 2.718", "bader_charge_e": 0.02}, "neighbours_ang": "2 Ir at 2.673, 2 Ir at 2.691, 2 Ir at 2.696, 3 Ir at 2.701, 3 Ir at 2.716", "move_off_the_site_ang": 0.02, "bader_charge_e": 0.9, "moment_muB": 3.18, "segregation_on_the_coarser_mesh_eV": -0.08}}, {"height_ang": -5.58, "segregation_energy_eV": {"r2SCAN": 0.035}, "r2SCAN": {"without_the_guest": {"neighbours_ang": "12 Ir at 2.718", "bader_charge_e": 0.0}, "neighbours_ang": "7 Ir at 2.700, 5 Ir at 2.704", "move_off_the_site_ang": 0.0, "bader_charge_e": 0.88, "moment_muB": 3.15, "segregation_on_the_coarser_mesh_eV": 0.041}}, {"height_ang": -7.8, "segregation_energy_eV": {"r2SCAN": 0.012}, "r2SCAN": {"without_the_guest": {"neighbours_ang": "12 Ir at 2.719", "bader_charge_e": 0.0}, "neighbours_ang": "6 Ir at 2.700, 6 Ir at 2.706", "move_off_the_site_ang": 0.0, "bader_charge_e": 0.89, "moment_muB": 3.16, "segregation_on_the_coarser_mesh_eV": 0.014}}, {"height_ang": -10.02, "role": "the reference", "stands_at_eV": 0.0, "r2SCAN": {"without_the_guest": {"neighbours_ang": "12 Ir at 2.719", "bader_charge_e": 0.0}, "neighbours_ang": "6 Ir at 2.700, 6 Ir at 2.705", "move_off_the_site_ang": 0.0, "bader_charge_e": 0.89, "moment_muB": 3.16}}], "change_in_the_fault's_energy_for_each_percent_of_those_sites_mJ_per_m2": {"about": "It's an estimate for dilute guests spread at random, with no segregation. One part sums the energies on the 6 atomic planes of Ir nearest the fault, and is uncertain by about 1.8, from the reference alone. The other is from the fault's own stress, as each per cent changes the lattice by −0.035%, taken as alike along all axes.", "r2SCAN": -6.9, "its_parts": {"from_the_sites": -6.9, "from_the_lattice": 0.0}}, "relaxation_volume_at_the_reference_from_the_cell's_pressure_r2SCAN_ang3": -1.5, "clean_fault_r2SCAN": {"energy_mJ_per_m2": 730, "expansion_along_the_normal_ang": 0.07, "volume_for_each_site_ang3": 14.26}, "perfect_crystal_r2SCAN": {"space_group": "Fm-3m (225)", "unstrained_cell_to_which_the_indices_refer": {"a_ang": 3.845, "b_ang": 3.845, "c_ang": 3.845, "alpha": 90.0, "beta": 90.0, "gamma": 90.0}, "bulk_modulus_at_fixed_shape_and_sites_GPa": 377}, "structures_r2SCAN": {"about": "The atoms are those nearest the guest, in Å from it, with z along the fault's normal.", "cell_ang": [[8.157, -4.709, 0.0], [0.0, 9.419, 0.0], [-0.571, 1.24, 22.269]], "at_a_height_of_-1.16_ang": ["Fe 0.000 0.000 0.000", "Ir -0.583 1.242 2.264", "Ir 0.783 -1.126 2.265", "Ir 1.332 2.330 -0.041", "Ir 2.683 -0.011 -0.041", "Ir -1.357 -2.343 -0.056", "Ir -2.709 -0.003 -0.058", "Ir 1.329 -0.787 -2.227", "Ir -0.018 1.546 -2.227", "Ir 1.337 -2.372 -0.052", "Ir -1.387 2.344 -0.053", "Ir -1.369 -0.790 -2.258", "Ir -1.936 -1.117 2.254", "Ir 2.125 1.226 2.272", "Ir 2.696 1.557 -2.238", "Ir -0.012 -3.141 -2.244", "Ir -2.726 1.561 -2.245", "Ir -0.586 -3.477 2.271", "Ir -3.305 1.232 2.271", "Ir 3.491 -1.122 2.274", "Ir 0.774 3.586 2.273", "Ir -0.585 -0.337 4.465", "Ir 2.130 -3.476 2.273", "Ir -1.946 3.583 2.274", "Ir 4.066 2.347 -0.040", "Ir 4.061 -2.364 -0.047", "Ir -0.017 4.699 -0.047", "Ir 4.062 -0.795 -2.245", "Ir -1.369 3.918 -2.247", "Ir 2.708 -3.145 -2.248"], "at_the_reference": ["Fe 0.000 0.000 0.000", "Ir 1.349 2.337 0.000", "Ir 2.699 0.000 0.000", "Ir -1.350 -2.337 0.000", "Ir 1.350 -2.339 0.001", "Ir -2.700 0.000 0.000", "Ir -1.351 2.339 0.000", "Ir 1.351 -0.780 -2.208", "Ir 0.000 1.561 -2.208", "Ir -0.001 -1.561 2.209", "Ir -1.352 0.780 2.209", "Ir -1.352 -0.781 -2.209", "Ir 1.353 0.781 2.211", "Ir 2.713 1.566 -2.212", "Ir 0.000 -3.133 -2.212", "Ir 2.713 -1.567 2.213", "Ir -2.713 1.566 -2.212", "Ir -2.714 -1.567 2.212", "Ir -0.001 3.133 2.212", "Ir 1.358 0.784 -4.435", "Ir 0.000 -1.568 -4.436", "Ir -1.359 0.784 -4.436", "Ir -0.001 1.568 4.438", "Ir 2.721 3.137 2.217", "Ir 4.077 -0.788 -2.216", "Ir -2.721 -3.137 -2.217", "Ir -1.357 3.925 -2.216", "Ir -1.358 -0.784 4.438", "Ir 1.358 -0.784 4.439", "Ir 2.721 -3.137 -2.216"]}, "run_times": ["r²SCAN relaxation of the perfect crystal, in the DFT code (1 atoms): 14 s on 8 vCPUs (AMD EPYC).", "r²SCAN single points of the perfect crystal, in the DFT code (10 atoms): 239 s on 8 vCPUs (AMD EPYC).", "r²SCAN relaxations and single points along a slip, in the DFT code, 2 runs (10 atoms): 245 to 1,993 s each on 16 vCPUs (AMD EPYC).", "a search of a guest's sites and forms on the learned potential PET-MAD (120 atoms): 36 s on 16 vCPUs (Intel Xeon).", "r²SCAN runs of the wide cell without a guest, in the DFT code, 2 runs (120 atoms): 210 to 1,418 s each on 16 vCPUs (AMD EPYC).", "r²SCAN relaxation and single point of a guest at one site, in the DFT code, 5 runs (120 atoms): 2,581 to 8,366 s each on 32 vCPUs (Intel Xeon).", "PBEsol search for the perfect crystal's volume, in the DFT code (1 atoms): 5 s on 8 vCPUs (AMD EPYC).", "PBEsol single points on r²SCAN's structures, in the DFT code, 3 runs (120 atoms): 955 to 1,258 s each on 32 vCPUs (AMD EPYC 9755, Intel Xeon).", "RPBE search for the perfect crystal's volume, in the DFT code (1 atoms): 4 s on 8 vCPUs (AMD EPYC).", "RPBE single points on r²SCAN's structures, in the DFT code, 3 runs (120 atoms): 1,083 to 1,358 s each on 32 vCPUs (AMD EPYC 9755)."]}